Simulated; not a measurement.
{"property": "energy of a planar fault", "host": "Nb", "host_structure": "bcc", "fault": "coherent twin boundary on (1 1 2)", "condition": "−3% of normal strain", "series": ["The coherent twin boundary on (1 1 2) in bcc Nb, by normal strain"], "definition": "The energy is the excess over the perfect crystal, for each unit of the fault's area. The crystal is mirrored across the boundary. As it relaxed, its two sides moved 0.5 Å sideways from the ideal structure's. The strain lies along the normal, with the plane's lattice held, and the crystal free to shear. Every functional's energy is at r²SCAN's constant normal stress, and counts the work done against that, which is most of the strain's effect, so their agreement on it says little.", "method": "r²SCAN, with plane waves and PAW, in a periodic cell of 26 atoms with no vacuum, and two boundaries in its 34 Å. Its structure was searched for in the unstrained neutral crystal. The learned potential PET-MAD relaxed 32 shaken starts, of which 24 covered the two sides' translations, and 4 in cells doubled in the plane. r²SCAN relaxed the ideal structure, the potential's lowest and a shake of the best, with the atoms and the cell's third vector free. No atom was added or removed. The best was then shaken and relaxed again with the normal strain, so a quite different form that this favours would be missed. The plane waves faded out smoothly about a cutoff of 330 eV, with Gaussian smearing of 0.2 eV, and energies are taken to zero width. It was relaxed on 14×9×2 k-points, and its energy is on 28×17×3. The DFT code's search for lower electronic states ran on each final structure, and included magnetic ones. PBEsol, RPBE and LDA repeated it as single points on r²SCAN's structures, at 300, 300 and 300 eV. The structures were scaled by 0.991 for PBEsol, 1.008 for RPBE and 0.983 for LDA, which brings the pure host to that functional's own volume. There is no spin–orbit coupling, and no vibration or temperature. Neighbours are listed out to 3.49 Å, or to 1.22 times the nearest one's distance if that is more.", "known_errors": "Boundaries of this sort haven't been checked against measurements. Cells half as long again moved 14 faults' energies by 1.2 mJ/m² (0.5%) on average, and at most by 9 (2.5%). A search with about three times the starts changed none of 19 boundaries drawn at random. A metal's expansion is an estimate, corrected by the finer mesh's stress and a guessed stiffness, and can differ by 0.05 Å from its relaxed structure's. The effect of strain or of carriers hasn't been checked against measurements.", "fault_energy_mJ_per_m2": {"r2SCAN": 253, "PBEsol": 285, "RPBE": 253, "LDA": 299}, "agreement": "The methods agree on the sign. They span 46, or 17% of their mean size.", "at_the_fault_r2SCAN": {"energy_for_each_cell_of_the_plane_meV": 211.3, "area_of_that_cell_ang2": 13.37, "on_the_coarser_mesh_mJ_per_m2": 252, "expansion_along_the_normal_ang": 0.04, "nearest_inequivalent_atoms": [{"element": "Nb", "height_ang": -4.6, "neighbours_ang": "1 Nb at 2.746, 1 Nb at 2.776, 4 Nb at 2.855, 2 Nb at 2.861, 1 Nb at 3.248, 2 Nb at 3.262, 2 Nb at 3.269, 1 Nb at 3.285", "bader_charge_e": 0.01}, {"element": "Nb", "height_ang": -3.29, "neighbours_ang": "1 Nb at 2.758, 1 Nb at 2.825, 2 Nb at 2.836, 2 Nb at 2.854, 2 Nb at 2.861, 1 Nb at 3.210, 2 Nb at 3.262, 2 Nb at 3.275, 1 Nb at 3.281", "bader_charge_e": 0.01}, {"element": "Nb", "height_ang": -2.0, "neighbours_ang": "1 Nb at 2.723, 1 Nb at 2.746, 4 Nb at 2.835, 2 Nb at 2.861, 1 Nb at 3.248, 2 Nb at 3.275, 2 Nb at 3.347", "bader_charge_e": -0.03}, {"element": "Nb", "height_ang": -0.66, "neighbours_ang": "1 Nb at 2.723, 1 Nb at 2.825, 2 Nb at 2.833, 2 Nb at 2.861, 4 Nb at 3.042, 1 Nb at 3.210, 2 Nb at 3.347", "bader_charge_e": 0.02}]}, "perfect_crystal_r2SCAN": {"space_group": "Im-3m (229)", "unstrained_cell_to_which_the_indices_refer": {"a_ang": 3.304, "b_ang": 3.304, "c_ang": 3.304, "alpha": 90.0, "beta": 90.0, "gamma": 90.0}, "bulk_modulus_at_fixed_shape_and_sites_GPa": 174, "stress_xx_yy_zz_GPa_tension_positive": [-5.5, -5.5, -6.0], "atoms": [{"element": "Nb", "neighbours_ang": "2 Nb at 2.769, 4 Nb at 2.850, 2 Nb at 2.861, 2 Nb at 3.265, 4 Nb at 3.274", "bader_charge_e": 0.0}]}, "structure_r2SCAN": {"space_group": "Pnnm (58)", "cell_ang": [[2.861, 0.0, 0.0], [0.0, 4.672, 0.0], [0.0, 0.0, 34.11]], "atoms_ang": ["Nb 0.495 2.333 0.624", "Nb 2.385 -0.003 1.925", "Nb 1.403 2.333 3.243", "Nb 0.416 -0.003 4.554", "Nb 2.282 2.333 5.857", "Nb 1.321 -0.003 7.146", "Nb 0.445 2.333 8.490", "Nb 1.876 -0.003 9.812", "Nb -0.110 2.333 11.156", "Nb 0.852 -0.003 12.445", "Nb 1.846 2.333 13.749", "Nb -0.027 -0.003 15.059", "Nb 0.954 2.333 16.378", "Nb 1.925 -0.003 17.679", "Nb 0.035 2.333 18.980", "Nb 1.016 -0.003 20.298", "Nb 2.004 2.333 21.609", "Nb 0.137 -0.003 22.912", "Nb 1.099 2.333 24.201", "Nb 1.974 -0.003 25.545", "Nb 0.544 2.333 26.867", "Nb 2.529 -0.003 28.211", "Nb 1.568 2.333 29.500", "Nb 0.573 -0.003 30.804", "Nb 2.447 2.333 32.114", "Nb 1.466 -0.003 33.433"]}, "run_times": ["r²SCAN relaxation of the perfect crystal, in the DFT code (1 atoms): 10 s on 8 vCPUs (AMD EPYC).", "a search of a boundary's structures on the learned potential PET-MAD (26 atoms): 52 s on 16 vCPUs (AMD EPYC).", "r²SCAN relaxation of a fault, with single points of it and of the perfect crystal, in the DFT code (26 atoms): 2,596 s on 16 vCPUs (Intel Xeon).", "r²SCAN relaxation of a fault under its strain or carriers, with single points of it and of the perfect crystal, in the DFT code (26 atoms): 757 s on 16 vCPUs (Intel Xeon).", "PBEsol search for the perfect crystal's volume, in the DFT code (1 atoms): 4 s on 8 vCPUs (AMD EPYC).", "PBEsol single points on r²SCAN's structures, in the DFT code (26 atoms): 473 s on 16 vCPUs (Intel Xeon).", "RPBE search for the perfect crystal's volume, in the DFT code (1 atoms): 4 s on 8 vCPUs (AMD EPYC).", "RPBE single points on r²SCAN's structures, in the DFT code (26 atoms): 556 s on 16 vCPUs (Intel Xeon).", "LDA search for the perfect crystal's volume, in the DFT code (1 atoms): 4 s on 8 vCPUs (AMD EPYC).", "LDA single points on r²SCAN's structures, in the DFT code (26 atoms): 433 s on 16 vCPUs (Intel Xeon)."]}